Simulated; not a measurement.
{"what": "One Ar atom of 35 eV hits Si(100)-(2×1), with one F on each dimer atom, along the normal, as an ion from a plasma would", "aimed_at": "a point 0.1 Å from the middle of the widest gap between the top atoms", "series": "Other records change one of the energy, the projectile, the angle, the aim and the surface.", "method": "Born–Oppenheimer dynamics on r²SCAN forces from plane-wave PAW DFT in VASP, at a cutoff of 400 eV, with the PAW files Si_GW, H_GW, F_GW_new and Ar_GW, the Γ point, Gaussian smearing of 0.08 eV and no dipole correction. Our script moved the atoms by velocity Verlet, with a varying time step. The slab was relaxed in r²SCAN, to forces of 0.02 eV/Å, and starts at rest, with no thermal or zero-point motion. The Ar arrives as a neutral atom with 35 eV far from the surface, and stands for an ion that has been neutralised on its way in. The atoms at the slab's back are on weak springs, with friction and a mass of at least 16 daltons, so that they take up the shock as a deep solid would. Atoms over 6.1 Å to the side of the first contact have a weaker friction, which takes up what would have spread sideways, unless the projectile has touched them or they're off their sites. Spin-polarised states are tried as atoms come loose. They're also tried every 70 steps while a bond is broken. If a trial's state is lower, and the atom or group that gains the moment is loose, that gets the difference back as motion, having been pulled back by too high a state. Otherwise the difference is lost. Whatever comes clear of the slab is taken out of the cell, and its energy is corrected for the rest of its way by calculating it and the slab apart. The run ends 60 fs after the last atom had 1 eV or was on its way out, or at a limit of time or steps. It goes on for up to 510 fs after the hardest collision while a halogen, or a projectile heavier than He, is driven in and most of the energy is potential, since it may then rebound. If a bond has changed, an atom other than H is over 2 Å from its place, or the slab has gained or lost an atom, it's then relaxed with its back held, which is a sudden quench.", "surface": "The slab was cut from the bulk crystal, with 7 atomic layers and an H-capped back. The lowest 2 layers and their H are held. For this impact it was repeated sideways, to 2 times the area and thickened by 2.7 Å of its crystal. The cell is Si₁₄₄F₁₆H₃₂, over 236 Å², and 13.2 Å thick. Here only 64 atoms count as its back, and the rest are free.", "known_errors": "This is one trajectory, and no yield or mean. The first collision changes smoothly with the aim and the energy, but what leaves and what damage stays can change wholly with a shift of a few tenths of an Å, as a real surface's vibrations would bring. The surface is undamaged, where one under a plasma is soon disordered. The electrons stay in their ground state, so an ion's neutralisation energy and any heating of the electrons are left out. Along the part of its path that lies no more than 1 Å outside the slab, Lindhard and Scharff's formula puts the projectile's loss to them at 1.8 eV (5% of its energy), which is only a rough guide for so slow an atom. The usual cells' sizes and frictions were tested with the learned potential NEP89 and a ZBL repulsion, on 780 impacts of Ar at 25 to 75 eV on 13 surfaces, against cells of about 800 to 1,500 atoms, which for the amorphous ones were wider but no deeper. The projectile's fate was the same in 97%, and the energy that it kept differed by a mean 0.4% of the impact's. Where either cell lost an atom off its top, both lost as many in about 70%. The counts of broken bonds differed by 28% of their mean. This sort of impact hasn't been checked against measurements.", "depths": "Depths count down from the host's top, which is the highest atom of its own elements in the slab at rest, outside any loose molecule, and are negative above that. Bonds are judged by distance.", "first_atoms_near_the_line_of_flight_in_r²SCAN": [{"atom": "Si", "depth_Å": 1.2, "off_the_line_by_Å": 1.89, "bonded_to": "4 Si", "its_shortest_bond_Å": 2.35}, {"atom": "Si", "depth_Å": 2.46, "off_the_line_by_Å": 0.15, "bonded_to": "4 Si", "its_shortest_bond_Å": 2.37}, {"atom": "Si", "depth_Å": 3.85, "off_the_line_by_Å": 1.84, "bonded_to": "4 Si", "its_shortest_bond_Å": 2.37}, {"atom": "Si", "depth_Å": 6.64, "off_the_line_by_Å": 1.81, "bonded_to": "4 Si", "its_shortest_bond_Å": 2.34}], "outcome_in_r²SCAN": "The Ar hasn't left by the end, when it's 3.4 Å beneath the host's top, with 0.0 eV of kinetic energy. Knocked out through the back: Si. The impact reaches the slab's back, so the slab wasn't relaxed.", "the_trajectory_in_r²SCAN": {"fs": 552, "steps": 251, "the_projectile's_greatest_depth_Å": 3.69, "its_closest_approaches_Å": {"F": 2.7, "Si": 1.49}, "falls_to_a_lower_electronic_state": ["0.20 eV at 82 fs"], "what_came_clear": [{"what": "Si", "through": "the back", "clear_after_fs": 157, "from_depths_Å": [8.0], "kinetic_energy_far_away_eV": 8.36, "degrees_from_the_normal": 12, "cost_of_the_rest_of_its_way_when_taken_out_eV": 0.08}], "greatest_kinetic_energy_of_one_of_the_slab's_atoms_eV": {"Si": {"in_the_trajectory": 21.49, "from_a_head-on_collision_of_two_free_atoms": 33.94}, "F": {"in_the_trajectory": 0.31, "from_a_head-on_collision_of_two_free_atoms": 30.58}}, "where_the_energy_is_at_the_end_eV": {"the_motion_of_all_that_left": 8.36, "the_motion_of_all_that_stayed": 2.79, "potential_energy": 13.97, "taken_up_by_friction": 9.65, "lost_in_changes_of_electronic_state": 0.34, "lost_by_the_total's_error": -0.11}, "some_steps": {"columns": ["fs", "the projectile's depth, Å", "its kinetic energy, eV", "its nearest atom, Å", "the slab's kinetic energy, eV", "the potential energy, eV"], "rows": [[1.0, -3.39, 35.03, "F 3.28", 0.0, -0.03], [6.0, -2.74, 35.01, "F 2.96", 0.0, 0.01], [11.0, -2.09, 34.94, "F 2.76", 0.0, 0.1], [16.0, -1.44, 34.84, "F 2.71", 0.01, 0.22], [21.0, -0.79, 34.35, "Si 2.75", 0.01, 0.74], [26.1, -0.14, 32.13, "Si 2.34", 0.05, 2.93], [31.5, 0.5, 26.2, "Si 1.99", 0.42, 8.49], [37.9, 1.13, 12.58, "Si 1.51", 5.04, 17.55], [39.4, 1.24, 8.14, "Si 1.49", 8.86, 18.2], [103.4, 2.19, 0.18, "Si 3.26", 14.93, 18.83], [228.1, 3.08, 0.15, "Si 2.48", 6.45, 14.93], [396.1, 3.41, 0.05, "Si 3.00", 3.99, 14.52], [522.1, 3.47, 0.02, "Si 2.50", 2.8, 14.27]]}}, "the_hardest_collision": {"about": "The step with the greatest force on the projectile, before anything had left. Its potential energy counts from the slab at rest and the projectile far away, and is a single point in each method on r²SCAN's structures. ", "fs": 39.4, "depth_Å": 1.24, "nearest_atom": "Si", "distance_Å": 1.49, "r²SCAN_force_eV_per_Å": 43.0, "the_projectile's_kinetic_energy_eV": 8.14, "potential_energy_eV": {"r²SCAN": 18.2, "r²SCAN+rVV10": 18.02, "PBEsol": 17.23, "RPBE": 18.68}, "the_methods'_spread": "1.45 eV, which is 4% of the impact's energy"}, "starting_structure": {"about": "36 atoms at and beneath the first contact, relaxed in r²SCAN. All places are in Cartesian Å, with x and y from the aim, and z from the host's top. The line of flight crosses x = y = 0 at z = 0.00.", "cell": [[10.872, 10.872, 0.0], [-10.872, 10.872, 0.0], [0.0, 0.0, 27.2]], "r²SCAN_gap_on_these_k-points_eV": 1.16, "atoms": ["F -0.28 2.86 1.52", "F -2.99 0.14 1.52", "F 2.69 -0.11 1.51", "F -0.03 -2.82 1.51", "Si 3.08 -0.49 0.00", "Si 0.36 -3.20 0.00", "Si -0.65 3.24 0.00", "Si -3.37 0.52 0.00", "Si 4.79 -2.20 0.00", "Si 2.07 -4.92 0.00", "Si -2.36 4.95 0.00", "Si -5.08 2.23 0.00", "Si -1.56 1.43 -1.19", "Si 1.16 4.15 -1.19", "Si -4.28 -1.29 -1.19", "Si 1.27 -1.40 -1.20", "Si 3.99 1.32 -1.20", "Si -1.44 -4.12 -1.20", "Si 3.88 -4.00 -1.20", "Si -0.14 0.02 -2.46", "Si 2.57 2.74 -2.46", "Si -2.86 -2.70 -2.46", "Si 2.58 -2.70 -2.67", "Si -2.86 2.73 -2.67", "Si 5.30 0.01 -2.67", "Si -0.14 -5.42 -2.67", "Si 1.22 1.37 -3.85", "Si -1.50 -1.34 -3.85", "Si 3.94 -1.35 -4.00", "Si 1.22 -4.06 -4.00", "Si -1.50 4.09 -4.00", "Si -4.22 1.37 -4.00", "Si 2.55 0.04 -5.28", "Si -0.16 -2.68 -5.28", "Si -0.12 2.71 -5.28", "Si -2.83 -0.01 -5.28"]}, "run_times": ["r²SCAN relaxation in VASP (192 atoms): 1,748 s on 32 vCPUs (AMD EPYC).", "single points of a free atom or molecule in VASP, in several spin states (r²SCAN), 2 runs (1 atoms): 32 to 36 s each on 16 vCPUs (AMD EPYC, Intel Xeon).", "a leg of a r²SCAN trajectory in VASP, 7 runs (193 atoms): 6,394 to 7,594 s each on 32 vCPUs (AMD EPYC, Intel Xeon).", "single points in VASP (r²SCAN, r²SCAN+rVV10, PBEsol, RPBE), 2 runs (192 to 193 atoms): 485 to 603 s each on 32 vCPUs (AMD EPYC, Intel Xeon).", "single points of a free atom or molecule in VASP, in several spin states (r²SCAN, r²SCAN+rVV10, PBEsol, RPBE) (1 atoms): 54 s on 16 vCPUs (AMD EPYC).", "r²SCAN single point in VASP, with Bader's charges by critic2 (192 atoms): 302 s on 32 vCPUs (Intel Xeon)."]}